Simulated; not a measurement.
{"reaction": "Al(CH3CH(CH3)O)(CH3)2 + SiH3NHSiH3 → Al(CH3CH(CH3)O)(N(SiH3)2)(CH3) + CH4", "site": "SiH3NHSiH3 stands for an imide bridge. The surface is silicon nitride.", "what": "Exchange. It breaks Al–C and H–N, and makes Al–N and H–C.", "abbreviations": {"CH3CH(CH3)O": "isopropoxide"}, "about": "In area-selective deposition, unwanted growth often starts at a few sites or flaws of the surface that should stay bare. This is one first reaction at such a site, of a precursor, a fragment of one, an inhibitor, a co-reactant or a by-product. The second reactant is a small molecule that stands for one site of a surface, and its other groups only cap the bonds that would go on into the solid. It's free in the gas, so it lacks the solid's stiffness, crowding and neighbouring sites, and a cap that bends round and binds can set a value or a trend. Each molecule is taken as a monomer, though some dimerise, as many of Al's do. The entropies and rates are those of two free molecules, so they don't give a chance of sticking to a surface. The reaction was listed by rule, so the same pair may react faster in another way, and its molecules may never have been made. A complex may be held by a cap, and needn't be the lowest. Formulas show which atoms were joined at the start, and no multiple bonds.", "method": {"program": "PySCF 2.15.1, in Gaussian basis sets with density fitting. Elements beyond Kr have scalar-relativistic core potentials, and lighter ones no relativity.", "search": "The learned potential OrbMol-v2 searched each molecule's shapes, conformers and spins. It sought the path from random guesses with the bonds half made, and by drawing the free molecules together, and followed each saddle down on both sides. Isomers of one complex are taken to interconvert freely.", "structures": "The lowest few forms of each molecule and the lowest path's saddles were relaxed in ωB97X-D3(BJ), in def2-TZVP with def2-SVP on C and H. So were that path's intermediates, and the reactants' complex and the deepest one where the potential binds them by over 34 kJ/mol, in one whole spin. That functional also gave the harmonic vibrations (by finite differences), the dipoles, the Mayer bond orders and the Hirshfeld charges, whose free atoms are spherical, spin-restricted Hartree–Fock ones.", "energies": "Single points on those structures in def2-TZVPD, with no counterpoise correction. ωB97M-V is the main method, and each molecule has the spin that is lowest in it. Open shells are unrestricted, and so is a singlet saddle, pair's complex or molecule with a partly filled d shell, where ωB97X-D3(BJ) finds that lower. Those states were tested for stability only in that functional, from which the others start. The d⁰ molecules of Cr, Ru and Os were tested too, unless a doubt says otherwise, but are taken as open shells only where all four functionals prefer that by 8 kJ/mol or more, since exact exchange favours it. Other singlet molecules are restricted and untested. r²SCAN has no exact exchange, and usually puts barriers too low. Spin–orbit coupling is left out, but for the levels of free O, OH and halogen atoms, which are from separate first-order PBE0 runs in our DFT code.", "CCSD(T)": "On restricted Hartree–Fock orbitals with a frozen core, in def2-TZVPP, plus MP2's change on going to def2-QZVPP. It isn't extrapolated to a complete basis. Transition metals' outer s and p shells, and the d shells of Ga to Br and In to I, are correlated in these valence bases with no counterpoise correction, which overbinds their saddles and complexes (by up to 26 kJ/mol, or 39%, in a few tests in MP2).", "thermal_terms": "Ideal gases at 1 bar, of rigid rotors with unscaled harmonic vibrations, each in one conformer. The entropy of modes under about 100 cm⁻¹ is damped by Grimme's formula. All the methods share these terms.", "rates": "Transition-state theory from the free reactants over each saddle, with Eckart's tunnelling. That is in series with their meeting, as hard spheres 5 Å across, and with the products' parting, by detailed balance with such a meeting (or for a single product, with its falling apart at kT/h). They're forward rates, in the limit of high pressure, with any complex in a steady state. An error of 10 kJ/mol changes one eightfold at 300 °C. The shared entropies' error can be tenfold too, and isn't in the spread."}, "known_errors": ["Against measurements on small molecules, ωB97M-V missed three of our five marks. Its reaction enthalpies are off by 7 kJ/mol on average (8%) in 27 cases with no transition metal, which passed, and by 20 (24%) in 14 with one, which missed. Its 16 rates of abstraction are off threefold on average, which passed. Its 12 other rates are off twentyfold, and their changes between like cases by 106%, which missed. The worst are its only two of transition metals: Ti(NMe2)4 with NH3 is ten million times too slow, for no known reason, and Fe(CO)4 with H2, which changes spin, 20,000 times too fast. Its 20 activation energies are off by 7 kJ/mol (42%), which missed. In that order CCSD(T), which lacks that Ti case, is off by 6%, 16%, elevenfold, eightfold and 21%. Four more cases have no calculated rate. Nearly all the rates are of silanes and germanes, and none is of Mo, W, Ru, Rh or Ir, nor of an exchange between centres, a silylation, an addition to an oxo or a transfer of O.", "In 47 random cases with a rate, most of them small, a separate search from other random starts gave one over ten times higher in 1 (2%), by 300,000 times, and over ten times lower in 2.", "DFT refines only the potential's lowest saddle for a stage, unless that fails. ", "No site's model was checked against a measurement on a surface. So a small difference between two sites may be chance."], "molecules": {"Al(CH3CH(CH3)O)(CH3)2": {"spin": "singlet", "reacting_bonds": ["Al–C 1.95 Å, order 1.08"], "charges_e": ["Al +0.61"], "dipole_D": 0.99, "symmetry_number": 1}, "SiH3NHSiH3": {"spin": "singlet", "reacting_bonds": ["H–N 1.01 Å, order 0.91"], "dipole_D": 0.92, "symmetry_number": 2}, "Al(CH3CH(CH3)O)(N(SiH3)2)(CH3)": {"spin": "singlet", "reacting_bonds": ["Al–N 1.79 Å, order 1.07"], "charges_e": ["Al +0.64"], "dipole_D": 2.35, "symmetry_number": 1}, "CH4": {"spin": "singlet", "reacting_bonds": ["H–C 1.10 Å, order 1.00"], "dipole_D": 0.0, "symmetry_number": 12}}, "reaction_enthalpy_at_298_K_kJ_mol": {"ωB97M-V": -110.3, "PW6B95-D3(BJ)": -114.0, "PBE0-D3(BJ)": -108.5, "r²SCAN-D4": -114.4, "CCSD(T)": -113.2, "range": "5.9 kJ/mol, 5% of their mean size", "signs": "agree"}, "of_which_zero_point_kJ_mol": 2.3, "reaction_entropy_at_298_K_J_mol_K": -57.1, "ωB97M-V_reaction_free_energy_at_1_bar_kJ_mol": {"100 °C": -89.2, "200 °C": -83.7, "300 °C": -78.1, "400 °C": -72.6}, "paths": [{"whole_spin": "singlet", "tries": 208, "path": "The lowest found. A lower one may exist.", "stages": [{"saddle_between": "the reactants' complex and the products' complex, by descents on the potential, whose saddle is like this one", "imaginary_mode_cm-1": "1482i", "enthalpy_over_the_free_reactants_at_298_K_kJ_mol": {"ωB97M-V": 17.9, "PW6B95-D3(BJ)": 13.6, "PBE0-D3(BJ)": 2.4, "r²SCAN-D4": -3.1, "range": "21.0 kJ/mol, 227% of their mean size", "signs": "differ"}, "of_which_zero_point_kJ_mol": -2.0, "entropy_at_298_K_J_mol_K": -209.6, "parting": ["Al–C 2.11 Å, order 0.69", "H–N 1.29 Å, order 0.37"], "forming": ["Al–N 1.95 Å, order 0.57", "H–C 1.47 Å, order 0.42"], "other_bonds_between_the_two": ["Al–H 1.77 Å, order 0.19"], "charge_on_the_first_reactants_atoms_e": 0.03, "structure_Å": "Al 0.00 0.00 0.00; C -0.01 -0.51 2.05; H -0.50 0.21 2.72; H 1.07 -0.24 2.02; H -0.02 -1.51 2.52; C -0.17 1.92 -0.27; H -0.64 2.15 -1.24; H -0.78 2.40 0.51; H 0.81 2.42 -0.27; C 1.19 -0.10 -2.98; H 0.11 -0.28 -3.08; H 1.34 0.94 -2.64; H 1.65 -0.20 -3.97; C 1.81 -1.08 -1.98; H 1.67 -2.10 -2.37; C 3.30 -0.83 -1.79; H 3.85 -0.95 -2.75; H 3.72 -1.54 -1.06; H 3.48 0.19 -1.42; O 1.16 -1.02 -0.73; Si -3.16 -0.13 -0.08; H -4.31 -1.02 0.24; H -3.09 0.95 0.94; H -3.39 0.48 -1.41; N -1.67 -1.01 -0.03; H -1.05 -0.92 1.10; Si -1.50 -2.57 -0.78; H -2.83 -3.24 -0.79; H -1.04 -2.47 -2.19; H -0.55 -3.40 0.00"}], "lowest_complexes_found": [{"what": "the reactants' complex", "enthalpy_over_the_free_reactants_at_298_K_kJ_mol": {"ωB97M-V": -80.0, "PW6B95-D3(BJ)": -81.5, "PBE0-D3(BJ)": -83.0, "r²SCAN-D4": -79.6, "range": "3.4 kJ/mol, 4% of their mean size", "signs": "agree"}, "entropy_at_298_K_J_mol_K": -221.4, "parting": ["Al–C 1.96 Å, order 1.11", "H–N 1.02 Å, order 0.88"], "forming": ["Al–N 1.98 Å, order 0.56", "H–C 3.12 Å, order 0.00"], "other_bonds_between_the_two": ["O–Si 2.08 Å, order 0.41"], "charge_on_the_first_reactants_atoms_e": -0.05}]}], "rates": {"°C": [100, 200, 300, 400], "log10_rate_constant_cm3_per_molecule_and_s": {"ωB97M-V": [-19.3, -18.7, -18.3, -17.9], "PW6B95-D3(BJ)": [-18.7, -18.2, -17.9, -17.6], "PBE0-D3(BJ)": [-17.4, -17.2, -17.0, -16.8], "r²SCAN-D4": [-17.1, -16.9, -16.8, -16.6], "range": [2.2, 1.8, 1.5, 1.3]}, "ωB97M-V_log10_chance_per_collision": [-9.8, -9.3, -8.9, -8.5], "ωB97M-V_limited_at_300_°C_by": "a saddle", "ωB97M-V_tunnelling_factor_at_the_highest_saddle": [3.7, 2.3, 1.7, 1.5]}, "run_times": ["search over shapes, conformers and spins, with the learned potential OrbMol-v2, 3 runs (5 to 20 atoms): 9 to 70 s each on 4 vCPUs (AMD EPYC, Intel Xeon).", "ωB97X-D3(BJ) relaxations and vibrations, and single points in four functionals, in PySCF (20 atoms): 726 s on 8 vCPUs (AMD EPYC).", "ωB97X-D3(BJ) relaxations and vibrations, and single points in four functionals, in PySCF, 2 runs (5 to 10 atoms): 15 to 154 s each on 4 vCPUs (AMD EPYC, Intel Xeon).", "search over shapes, conformers and spins, with the learned potential OrbMol-v2 (25 atoms): 97 s on 16 vCPUs (AMD EPYC).", "ωB97X-D3(BJ) relaxations and vibrations, and single points in four functionals, in PySCF (25 atoms): 1,651 s on 16 vCPUs (AMD EPYC).", "search for a reaction's path, with the learned potential OrbMol-v2, 2 runs (30 atoms): 661 to 690 s each on 16 vCPUs (Intel Xeon).", "ωB97X-D3(BJ) saddle search and vibrations, and single points in four functionals, in PySCF (30 atoms): 2,048 s on 16 vCPUs (AMD EPYC).", "ωB97X-D3(BJ) relaxation of a complex, its vibrations, and single points in four functionals, in PySCF (30 atoms): 2,787 s on 16 vCPUs (AMD EPYC).", "CCSD(T) in a triple-zeta basis, and MP2 in that and a quadruple-zeta one, in PySCF (20 atoms): 2,099 s on 16 vCPUs (Intel Xeon).", "CCSD(T) in a triple-zeta basis, and MP2 in that and a quadruple-zeta one, in PySCF (10 atoms): 98 s on 8 vCPUs (AMD EPYC).", "CCSD(T) in a triple-zeta basis, and MP2 in that and a quadruple-zeta one, in PySCF (25 atoms): 6,590 s on 32 vCPUs (AMD EPYC).", "CCSD(T) in a triple-zeta basis, and MP2 in that and a quadruple-zeta one, in PySCF (5 atoms): 7 s on 4 vCPUs (AMD EPYC)."]}